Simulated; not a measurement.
{"property": "segregation of a dopant, solute or vacancy to a planar fault", "host": "SiC", "host_structure": "zinc-blende", "fault": "coherent twin boundary on (1 1 1)", "guest": "P on a site of C, at a charge of +1", "series": ["Guests on sites of C at the coherent twin boundary on (1 1 1) in zinc-blende SiC"], "definition": "A segregation energy is that of the cell with the guest at a site, less that with it at the reference, 8.5 Å from the fault's middle. A negative one means that the fault binds the guest. The twin is a rotated one, which keeps the crystal's polarity. The cell has a uniform background of opposite charge, and no free carriers. The record is for this charge alone, which needn't be the stable one. The fault is polar: in r²SCAN an electron's potential energy steps by +0.128 eV across it, as the height rises towards the cation face. So a positive guest lies 0.128 eV higher anywhere below the fault, until free carriers screen the step. Its energies are shifted to count from the crystal on the other side, with the repeated cell's own field taken out. Every method takes r²SCAN's step, so they agree more than they otherwise would.", "method": "r²SCAN, with plane waves and PAW, in a fixed periodic cell of 336 sites, in which the faults lie 18 Å apart and the guest 10.7 Å from its images. The learned potential PET-MAD, which knows no charge, relaxed 24 starts, with the guest or its neighbours pushed off each site. r²SCAN relaxed every atom, from each ideal site, shaken and without symmetry. The plane waves faded out smoothly about a cutoff of 390 eV, with Gaussian smearing of 0.01 eV, and energies are taken to zero width. The k-mesh was 2×2×1, shifted off Γ. The DFT code's search for lower electronic states ran on each final structure, and included magnetic ones. HSE06 and PBEsol repeated the main sites as single points on r²SCAN's structures, at 390 and 390 eV. The structures were scaled by 1.000 for PBEsol, which brings the pure host to that functional's own volume. There is no spin–orbit coupling, and no vibration or temperature. Neighbours are listed out to 2.30 Å, or to 1.22 times the nearest one's distance if that is more.", "known_errors": "No segregation energy has been checked against a measurement. Wider or longer cells moved ten guests' energies by 0.003 eV (3%) on average, and at most by 0.019. A search with about three times the starts, and harder shakes, changed one of 32 cases drawn at random by over 0.01 eV: an interstitial H, by 0.08. None of those guests had a lone pair.", "segregation_energy_on_the_site_nearest_the_fault's_middle_eV": {"r2SCAN": 0.041, "HSE06": 0.047, "PBEsol": 0.04}, "agreement": "The methods agree on the sign. They span 0.007, or 16% of their mean size.", "lowest_site_near_the_fault": {"height_ang": 3.46, "segregation_energy_eV": {"r2SCAN": -0.031, "HSE06": -0.034, "PBEsol": -0.031}}, "sites": [{"height_ang": 0.95, "segregation_energy_eV": {"r2SCAN": 0.041, "HSE06": 0.047, "PBEsol": 0.04}, "r2SCAN": {"without_the_guest": {"stacking": "hexagonal", "neighbours_ang": "3 Si at 1.885, 1 Si at 1.893", "bader_charge_e": -2.89}, "neighbours_ang": "3 Si at 2.144, 1 Si at 2.160", "move_off_the_site_ang": 0.0, "bader_charge_e": -2.17, "gap_on_a_mesh_that_misses_the_band_edges_eV": 1.98}}, {"height_ang": -1.58, "segregation_energy_eV": {"r2SCAN": 0.121, "HSE06": 0.126, "PBEsol": 0.117}, "r2SCAN": {"without_the_guest": {"stacking": "cubic", "neighbours_ang": "4 Si at 1.888", "bader_charge_e": -2.89}, "neighbours_ang": "4 Si at 2.147", "move_off_the_site_ang": 0.01, "bader_charge_e": -2.18, "gap_on_a_mesh_that_misses_the_band_edges_eV": 1.89}}, {"height_ang": 3.46, "segregation_energy_eV": {"r2SCAN": -0.031, "HSE06": -0.034, "PBEsol": -0.031}, "r2SCAN": {"without_the_guest": {"stacking": "cubic", "neighbours_ang": "4 Si at 1.886", "bader_charge_e": -2.89}, "neighbours_ang": "3 Si at 2.145, 1 Si at 2.155", "move_off_the_site_ang": 0.02, "bader_charge_e": -2.18, "gap_on_a_mesh_that_misses_the_band_edges_eV": 1.86}}, {"height_ang": -4.09, "segregation_energy_eV": {"r2SCAN": 0.126}, "r2SCAN": {"without_the_guest": {"stacking": "cubic", "neighbours_ang": "4 Si at 1.886", "bader_charge_e": -2.89}, "neighbours_ang": "3 Si at 2.144, 1 Si at 2.150", "move_off_the_site_ang": 0.01, "bader_charge_e": -2.18, "gap_on_a_mesh_that_misses_the_band_edges_eV": 1.79}}, {"height_ang": -6.61, "segregation_energy_eV": {"r2SCAN": 0.128}, "r2SCAN": {"without_the_guest": {"stacking": "cubic", "neighbours_ang": "4 Si at 1.886", "bader_charge_e": -2.89}, "neighbours_ang": "3 Si at 2.144, 1 Si at 2.150", "move_off_the_site_ang": 0.01, "bader_charge_e": -2.18, "gap_on_a_mesh_that_misses_the_band_edges_eV": 1.75}}, {"height_ang": 8.49, "role": "the reference", "stands_at_eV": 0.0, "r2SCAN": {"without_the_guest": {"stacking": "cubic", "neighbours_ang": "4 Si at 1.886", "bader_charge_e": -2.89}, "neighbours_ang": "3 Si at 2.144, 1 Si at 2.150", "move_off_the_site_ang": 0.01, "bader_charge_e": -2.18, "gap_on_a_mesh_that_misses_the_band_edges_eV": 1.74}}], "clean_fault_r2SCAN": {"energy_mJ_per_m2": -2.4, "expansion_along_the_normal_ang": 0.007, "volume_for_each_site_ang3": 10.34}, "perfect_crystal_r2SCAN": {"space_group": "F-43m (216)", "unstrained_cell_to_which_the_indices_refer": {"a_ang": 4.356, "b_ang": 4.356, "c_ang": 4.356, "alpha": 90.0, "beta": 90.0, "gamma": 90.0}, "bulk_modulus_at_fixed_shape_and_sites_GPa": 227, "unstrained_gap_eV": 1.72}, "structures_r2SCAN": {"about": "The atoms are those nearest the guest, in Å from it, with z along the fault's normal.", "cell_ang": [[9.241, -5.336, 0.0], [0.0, 10.671, 0.0], [0.0, 0.0, 35.227]], "at_a_height_of_0.95_ang": ["P 0.000 0.000 0.000", "Si 1.748 1.009 0.723", "Si 0.000 -2.019 0.723", "Si -1.748 1.009 0.723", "Si 0.000 0.000 -2.160", "C 1.569 2.707 0.000", "C 3.129 0.005 0.000", "C -1.560 -2.713 0.000", "C 1.560 -2.713 0.000", "C -3.129 0.005 0.000", "C -1.569 2.707 0.000", "C 1.566 0.904 2.567", "C 0.000 -1.809 2.567", "C -1.567 0.904 2.567", "C 0.000 -1.808 -2.580", "C 1.566 0.905 -2.580", "C -1.566 0.905 -2.580"], "at_the_reference": ["P 0.000 0.000 0.000", "Si 1.747 1.009 0.725", "Si 0.000 -2.017 0.725", "Si -1.747 1.008 0.725", "Si 0.000 0.000 -2.150", "C 1.566 2.710 0.005", "C 3.130 0.002 0.005", "C -1.564 -2.711 0.005", "C 1.564 -2.711 0.005", "C -3.130 0.001 0.005", "C -1.566 2.710 0.005", "C -1.567 -0.905 -2.561", "C 1.568 -0.905 -2.561", "C 0.000 1.810 -2.561", "C 1.566 0.904 2.571", "C 0.000 -1.809 2.571", "C -1.567 0.904 2.571"]}, "run_times": ["r²SCAN relaxation of the perfect crystal, in the DFT code (2 atoms): 8 s on 8 vCPUs (AMD EPYC).", "r²SCAN relaxation of a fault, with single points of it and of the perfect crystal, in the DFT code, 2 runs (28 to 56 atoms): 40 to 128 s each on 16 vCPUs (AMD EPYC).", "a search of a guest's sites and forms on the learned potential PET-MAD (336 atoms): 331 s on 16 vCPUs (AMD EPYC).", "r²SCAN runs of the wide cell without a guest, in the DFT code, 2 runs (336 atoms): 16 to 84 s each on 16 vCPUs (AMD EPYC).", "r²SCAN relaxation and single point of a guest at one site, in the DFT code, 6 runs (336 atoms): 284 to 994 s each on 16 vCPUs (AMD EPYC, AMD EPYC 9755, Intel Xeon).", "HSE06 single points on r²SCAN's structures, in the DFT code (336 atoms): 63 s on one H100.", "PBEsol search for the perfect crystal's volume, in the DFT code (2 atoms): 3 s on 8 vCPUs (AMD EPYC).", "PBEsol single points on r²SCAN's structures, in the DFT code, 4 runs (336 atoms): 169 to 360 s each on 16 vCPUs (AMD EPYC 9755, Intel Xeon, Intel Xeon 6975P-C)."]}